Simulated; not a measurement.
{"material": "Fm-3m Mg₂Si(110) on I4/mmm KAgO(101)", "family": "junctions of semiconductors and insulators", "design": {"substrate": "KAgO", "film": "Mg2Si", "fit": 1}, "method": "One abrupt interface between two stoichiometric slabs in vacuum, at 0 K, with the film strained to the substrate. Indices are on the axes of each space group's standard setting. Each crystal was relaxed beforehand in r²SCAN+rVV10 in VASP. The learned potential PET-MAD ranked its faces and endings, and with D3 chose the arrangement, and but for magnetic metals and some other magnets set the film's thinning and inner displacements and each slab's far face, which DFT holds as they are. r²SCAN+rVV10 in our DFT code (PAW, 480 eV, dipole correction) relaxed up to 6 Å on each side of the interface, and the same atoms of each slab alone, for up to three pairs of endings. The values are those of the pair with the highest work of separation less the cost of its two cuts, which is the potential's less what the bare slabs gain in DFT. Band edges are those of the unstrained bulk crystals in HSE06, plus any spin–orbit shift from r²SCAN in VASP, lined up by the atoms' potentials in each slab's middle, and followed to the interface along any field there.", "check_against_measurements": {"summary": "The valence offsets were compared with published measurements on 103 pairs, whatever face was measured, and the conduction offsets on 40, many of them derived from measured gaps. They were 0.91 and 0.93 eV off (root mean square). Half of the valence offsets were within 0.38 eV, but 19 missed by over 1 eV, and the worst by 3.9 eV. Sorted afterwards, those with a face that is said to be made neutral by a partly filled plane, or with a warning of a field, did no better than predicting no change, and those with a gap of over 6 eV were about 1.2 eV off. The work and the dipole are unchecked. About a fifth of the library was added after this comparison: most of its magnets, ordered alloys and semimetals, every crystal of over 24 atoms, and those with Pr, Nd or a noble gas.", "properties": {"valence offset": {"bar": "missed, with a mean error in a change of 0.92 eV, against a bar of 0.35 and 1.76 for predicting no change", "least_change_taken_as_resolved": "0.95 eV"}, "conduction offset": {"bar": "missed, with a mean error in a change of 0.70 eV, against a bar of 0.35 and 1.42 for predicting no change", "least_change_taken_as_resolved": "0.95 eV"}}}, "known_limit": "Our DFT code often warns that a k-mesh, which is shifted off Γ, lacks the crystal's symmetry. For 107 bulk crystals with that warning, the HSE06 gaps were within 0.1 eV of VASP's. Its effect on the slabs is untested.", "warnings": ["Nothing tests how far the two crystals would react in time, or whether this interface could be grown. Other faces, endings or oxygen contents can give very different values."], "caution": "Some of these results are doubtful; see the notes after them.", "substrate": {"formula": "KAgO", "space_group": "I4/mmm", "lattice_lengths_A": [9.773, 9.773, 5.406], "face": "(101)", "cells_in_the_ending": 1, "outer_planes_before_relaxing": "K, O at 1.0 Å, KAg₂ at 1.6 Å, O₂ at 2.4 Å (the cut goes through a plane of K₂, and leaves it partly filled, with K)", "on_the_relaxed_bare_face": "each element's outermost atom lies at a depth of 0.0 Å for K, 0.9 Å for O and 1.5 Å for Ag", "hse06_gap_eV": 2.96, "r2scan_rvv10_gap_without_spin_orbit_coupling_eV": 1.88, "spin_orbit_coupling_included": true, "bare_ionisation_energy_eV": 3.68, "bare_electron_affinity_eV": 0.72}, "film": {"formula": "Mg2Si", "space_group": "Fm-3m", "lattice_lengths_A": [6.322, 6.322, 6.322], "face": "(110)", "cells_in_the_ending": 1, "outer_planes_before_relaxing": "Mg₂Si, Mg₂Si at 2.2 Å", "on_the_relaxed_bare_face": "each element's outermost atom lies at a depth of 0.0 Å for Si and 0.1 Å for Mg", "note": "The lattice lengths are the unstrained crystal's, and the bare levels the strained film's.", "hse06_gap_eV": 0.54, "r2scan_rvv10_gap_without_spin_orbit_coupling_eV": 0.4, "spin_orbit_coupling_included": false, "bare_ionisation_energy_eV": 4.15, "bare_electron_affinity_eV": 3.61}, "fit": "4 cells of Mg₂Si(110) on 2 of KAgO(101), with [1-1-2] along [1-1-1], in 109.1 Å² and 216 atoms; the film is strained by +1.3% and −4.7% in the plane and +1.0% along its normal", "values": {"valence_offset_eV": 2.01, "conduction_offset_eV": -0.42, "work_of_separation_J_per_m2": 1.33, "shortest_distance_across_A": 1.87, "interface_dipole_eV": 2.47, "alignment": "straddling (type I), with the lower conduction edge in Mg₂Si and the higher valence edge in Mg₂Si"}, "standard_errors": {}, "definitions": {"valence_offset_eV": "The film's valence edge less the substrate's.", "conduction_offset_eV": "The film's conduction edge less the substrate's.", "work_of_separation_J_per_m2": "The energy to part the interface into two relaxed slabs, with the film still strained.", "shortest_distance_across_A": "The shortest distance between an atom of the substrate and one of the film.", "interface_dipole_eV": "How far joining raises the film's levels against the substrate's, from where a common vacuum level puts them."}, "search": ["the learned potential PET-MAD, with D3's dispersion, relaxed 32 placings, and has a work of separation of 1.48 J/m² for this one", "KAgO ends, before relaxing and in one cell of its face, in K, O at 1.0 Å, KAg₂ at 1.6 Å, O₂ at 2.4 Å (the cut goes through a plane of K₂, and leaves it partly filled, with K)", "Mg₂Si ends, before relaxing and in one cell of its face, in Mg₂Si, Mg₂Si at 2.2 Å"], "other_endings": [], "bonding": "shortest distance across 1.87 Å (Mg–O, the film's atom first); contacts within 1.17 times their covalent radii and 0.7 Å of both atoms' shortest: Mg–O 3.7 per nm² at 1.87–1.90 Å, Si–Ag 3.7 per nm² at 2.45–2.60 Å, Mg–Ag 2.7 per nm² at 2.79–2.99 Å, Si–K 2.7 per nm² at 3.38–3.67 Å", "structure": {"cell_A": [[7.42, 0.0, 0.0], [1.969, 14.709, 0.0], [0.0, 0.0, 53.76]], "symbols": "K O K Ag Ag O O Ag Ag K O K K O K Ag Ag O O Ag Ag K O K K O K Ag Ag O O Ag Ag K O K K O K Ag Ag O O Ag Ag K O K K O K Ag Ag O O Ag Ag K O K K O K Ag Ag O O Ag Ag K O K K O K Ag Ag O O Ag Ag K O K K O K Ag Ag O O Ag Ag K O K Mg Mg Si Mg Mg Si Mg Mg Si Mg Mg Si Mg Mg Si Mg Mg Si Mg Mg Si Mg Mg Si Mg Mg Si Mg Mg Si Mg Mg Si Mg Mg Si Mg Mg Si Mg Mg Si Mg Mg Si Mg Mg Si Mg Mg Si Mg Mg Si Mg Mg Si Mg Mg Si Mg Mg Si Mg Mg Si Mg Mg Si Mg Mg Si Mg Mg Si Mg Mg Si Mg Mg Si Mg Mg Si Mg Mg Si Mg Mg Si Mg Mg Si Mg Mg Si Mg Mg Si Mg Mg Si Mg Mg Si Mg Mg Si Mg Mg Si Mg Mg Si Mg Mg Si Mg Mg Si", "substrate_atoms": 96, "positions_from_the_learned_potential_A": [[4.74, 2.21, 6.52], [5.08, 4.41, 7.49], [1.49, 1.38, 8.12], [6.96, 4.11, 8.19], [5.0, 6.35, 8.06], [1.42, 3.82, 8.92], [4.0, 0.96, 8.69], [5.9, 0.68, 9.48], [1.42, 5.77, 9.55], [3.86, 3.48, 9.68], [0.37, 0.36, 10.22], [2.87, 0.2, 11.17], [0.55, 2.82, 11.23], [3.02, 2.64, 12.16], [7.97, 6.97, 12.71], [4.92, 2.37, 12.85], [3.0, 4.57, 12.85], [6.83, 2.13, 13.56], [3.02, 6.49, 13.56], [4.92, 6.25, 14.27], [6.85, 4.05, 14.27], [1.88, 1.64, 14.41], [6.83, 5.98, 14.96], [1.88, 5.8, 15.92], [6.0, 1.09, 15.92], [1.05, 0.92, 16.89], [6.0, 5.25, 17.44], [2.95, 0.64, 17.58], [1.03, 2.84, 17.58], [4.86, 0.41, 18.29], [1.05, 4.76, 18.29], [2.95, 4.53, 19.0], [4.88, 2.33, 19.0], [8.31, 7.27, 19.14], [4.84, 4.23, 19.79], [7.36, 3.95, 20.67], [5.19, 6.72, 20.59], [7.69, 6.57, 21.6], [3.88, 3.57, 22.31], [2.28, 6.61, 22.06], [6.37, 0.97, 22.29], [4.1, 6.53, 22.92], [6.25, 2.81, 23.05], [6.92, 2.1, 24.99], [4.08, 14.44, 24.93], [6.26, 5.23, 23.43], [7.15, 4.76, 25.69], [1.28, 6.53, 24.78], [5.73, 9.56, 6.52], [6.07, 11.76, 7.49], [2.48, 8.73, 8.12], [7.94, 11.47, 8.19], [5.99, 13.7, 8.06], [2.4, 11.17, 8.92], [4.99, 8.32, 8.69], [6.88, 8.04, 9.48], [2.4, 13.12, 9.55], [4.85, 10.83, 9.68], [1.35, 7.72, 10.22], [3.85, 7.55, 11.17], [1.53, 10.18, 11.23], [4.0, 9.99, 12.16], [8.95, 14.33, 12.71], [5.91, 9.72, 12.85], [3.98, 11.92, 12.85], [7.81, 9.48, 13.56], [4.0, 13.84, 13.56], [5.91, 13.6, 14.27], [7.83, 11.4, 14.27], [2.86, 9.0, 14.41], [7.81, 13.33, 14.96], [2.86, 13.16, 15.92], [6.98, 8.44, 15.92], [2.03, 8.27, 16.89], [6.98, 12.6, 17.44], [3.94, 8.0, 17.58], [2.01, 10.2, 17.58], [5.84, 7.76, 18.29], [2.03, 12.12, 18.29], [3.94, 11.88, 19.0], [5.86, 9.68, 19.0], [9.3, 14.63, 19.14], [5.84, 11.6, 19.72], [8.29, 11.38, 20.62], [5.93, 14.07, 20.65], [8.4, 13.77, 21.57], [5.02, 10.82, 22.07], [2.82, 13.51, 22.41], [7.53, 8.5, 22.31], [4.62, 13.16, 23.31], [7.42, 10.41, 23.03], [6.58, 9.66, 24.83], [4.66, 7.59, 24.68], [7.12, 12.96, 23.8], [2.18, 8.62, 25.77], [2.45, 10.58, 24.23], [4.42, 9.52, 47.12], [1.99, 11.16, 47.12], [4.38, 12.18, 47.24], [3.16, 13.09, 44.97], [5.61, 11.27, 44.97], [8.09, 12.18, 44.99], [4.5, 9.43, 42.7], [1.92, 11.25, 42.7], [4.38, 12.18, 42.7], [3.14, 13.11, 40.44], [5.63, 11.25, 40.44], [8.09, 12.18, 40.44], [4.5, 9.43, 38.18], [1.92, 11.25, 38.18], [4.38, 12.18, 38.18], [3.14, 13.11, 35.93], [5.63, 11.25, 35.93], [8.09, 12.18, 35.93], [4.5, 9.43, 33.67], [1.92, 11.25, 33.67], [4.38, 12.18, 33.67], [3.13, 13.12, 31.41], [5.64, 11.24, 31.41], [8.09, 12.2, 31.45], [4.48, 9.41, 29.15], [1.88, 11.23, 29.2], [4.39, 12.19, 29.15], [3.03, 13.15, 27.08], [5.74, 11.18, 27.06], [8.1, 12.18, 26.94], [6.77, 13.2, 47.12], [2.37, 0.13, 47.12], [4.76, 1.15, 47.24], [3.54, 2.06, 44.97], [5.99, 0.24, 44.97], [1.05, 1.15, 44.99], [6.85, 13.11, 42.7], [2.3, 0.22, 42.7], [4.76, 1.15, 42.7], [3.52, 2.08, 40.44], [6.01, 0.22, 40.44], [1.05, 1.15, 40.44], [6.85, 13.11, 38.18], [2.3, 0.22, 38.18], [4.76, 1.15, 38.18], [3.52, 2.08, 35.93], [6.01, 0.22, 35.93], [1.05, 1.15, 35.93], [6.85, 13.11, 33.67], [2.3, 0.22, 33.67], [4.76, 1.15, 33.67], [3.53, 2.1, 31.4], [6.0, 0.23, 31.4], [1.06, 1.14, 31.4], [6.89, 13.13, 29.16], [2.31, 0.26, 29.12], [4.77, 1.17, 29.1], [3.52, 2.27, 26.86], [5.99, 0.16, 26.89], [1.08, 1.13, 26.69], [7.15, 2.17, 47.12], [4.72, 3.8, 47.12], [7.1, 4.82, 47.24], [5.88, 5.73, 44.97], [0.91, 3.92, 44.97], [3.4, 4.83, 44.99], [7.23, 2.08, 42.7], [4.64, 3.9, 42.7], [7.11, 4.83, 42.7], [5.86, 5.76, 40.44], [0.93, 3.9, 40.44], [3.4, 4.83, 40.44], [7.23, 2.08, 38.18], [4.64, 3.9, 38.18], [7.11, 4.83, 38.18], [5.86, 5.76, 35.93], [0.93, 3.9, 35.93], [3.4, 4.83, 35.93], [7.23, 2.08, 33.67], [4.64, 3.9, 33.67], [7.11, 4.83, 33.67], [5.87, 5.74, 31.41], [0.93, 3.9, 31.42], [3.4, 4.82, 31.47], [7.24, 2.1, 29.13], [4.61, 3.97, 29.15], [7.12, 4.8, 29.24], [5.86, 5.56, 26.8], [0.94, 3.94, 26.85], [3.38, 4.87, 26.96], [2.08, 5.85, 47.12], [7.06, 7.48, 47.12], [2.03, 8.5, 47.24], [8.23, 9.41, 44.97], [3.26, 7.6, 44.97], [5.75, 8.5, 44.99], [2.15, 5.76, 42.7], [6.99, 7.57, 42.7], [2.04, 8.5, 42.7], [8.21, 9.43, 40.44], [3.28, 7.57, 40.44], [5.75, 8.5, 40.44], [2.15, 5.76, 38.18], [6.99, 7.57, 38.18], [2.04, 8.5, 38.18], [8.21, 9.43, 35.93], [3.28, 7.57, 35.93], [5.75, 8.5, 35.93], [2.15, 5.76, 33.67], [6.99, 7.57, 33.67], [2.04, 8.5, 33.67], [8.21, 9.43, 31.45], [3.28, 7.56, 31.44], [5.74, 8.5, 31.4], [2.17, 5.72, 29.18], [6.99, 7.52, 29.1], [2.02, 8.5, 29.3], [8.36, 9.4, 26.95], [3.24, 7.63, 27.0], [5.77, 8.46, 26.82]], "relaxed_positions_A": [[4.74, 2.21, 6.52], [5.08, 4.41, 7.49], [1.49, 1.38, 8.12], [6.96, 4.11, 8.19], [5.0, 6.35, 8.06], [1.42, 3.82, 8.92], [4.0, 0.96, 8.69], [5.9, 0.68, 9.48], [1.42, 5.77, 9.55], [3.86, 3.48, 9.68], [0.37, 0.36, 10.22], [2.87, 0.2, 11.17], [0.55, 2.82, 11.23], [3.02, 2.64, 12.16], [7.97, 6.97, 12.71], [4.92, 2.37, 12.85], [3.0, 4.57, 12.85], [6.83, 2.13, 13.56], [3.02, 6.49, 13.56], [4.92, 6.25, 14.27], [6.85, 4.05, 14.27], [1.88, 1.64, 14.41], [6.83, 5.98, 14.96], [1.88, 5.8, 15.92], [6.0, 1.09, 15.92], [1.05, 0.92, 16.89], [6.0, 5.25, 17.44], [2.95, 0.64, 17.58], [1.03, 2.84, 17.58], [4.86, 0.41, 18.29], [1.05, 4.76, 18.29], [2.95, 4.53, 19.0], [4.88, 2.33, 19.0], [8.31, 7.27, 19.14], [4.84, 4.23, 19.76], [7.34, 3.97, 20.67], [5.14, 6.73, 20.6], [7.65, 6.56, 21.55], [3.86, 3.57, 22.39], [2.22, 6.54, 22.05], [6.39, 0.98, 22.27], [4.04, 6.41, 22.91], [6.28, 2.83, 22.99], [7.0, 2.16, 24.94], [4.1, 14.52, 24.83], [6.28, 5.26, 23.42], [7.14, 4.73, 25.68], [1.27, 6.55, 24.81], [5.73, 9.56, 6.52], [6.07, 11.76, 7.49], [2.48, 8.73, 8.12], [7.94, 11.47, 8.19], [5.99, 13.7, 8.06], [2.4, 11.17, 8.92], [4.99, 8.32, 8.69], [6.88, 8.04, 9.48], [2.4, 13.12, 9.55], [4.85, 10.83, 9.68], [1.35, 7.72, 10.22], [3.85, 7.55, 11.17], [1.53, 10.18, 11.23], [4.0, 9.99, 12.16], [8.95, 14.33, 12.71], [5.91, 9.72, 12.85], [3.98, 11.92, 12.85], [7.81, 9.48, 13.56], [4.0, 13.84, 13.56], [5.91, 13.6, 14.27], [7.83, 11.4, 14.27], [2.86, 9.0, 14.41], [7.81, 13.33, 14.96], [2.86, 13.16, 15.92], [6.98, 8.44, 15.92], [2.03, 8.27, 16.89], [6.98, 12.6, 17.44], [3.94, 8.0, 17.58], [2.01, 10.2, 17.58], [5.84, 7.76, 18.29], [2.03, 12.12, 18.29], [3.94, 11.88, 19.0], [5.86, 9.68, 19.0], [9.3, 14.63, 19.14], [5.84, 11.61, 19.7], [8.31, 11.38, 20.62], [5.92, 14.09, 20.69], [8.42, 13.77, 21.55], [5.05, 10.89, 22.08], [2.86, 13.54, 22.35], [7.53, 8.5, 22.25], [4.69, 13.29, 23.19], [7.44, 10.41, 22.98], [6.58, 9.59, 24.76], [4.62, 7.57, 24.62], [7.17, 12.96, 23.79], [2.2, 8.61, 25.78], [2.44, 10.49, 24.19], [4.43, 9.53, 47.16], [2.0, 11.16, 47.16], [4.39, 12.18, 47.28], [3.16, 13.09, 45.01], [5.62, 11.28, 45.01], [8.1, 12.18, 45.03], [4.51, 9.44, 42.74], [1.93, 11.25, 42.74], [4.39, 12.18, 42.74], [3.15, 13.11, 40.48], [5.64, 11.25, 40.48], [8.1, 12.18, 40.48], [4.51, 9.44, 38.22], [1.93, 11.25, 38.22], [4.39, 12.18, 38.22], [3.15, 13.11, 35.97], [5.64, 11.25, 35.97], [8.1, 12.18, 35.97], [4.51, 9.44, 33.71], [1.93, 11.25, 33.71], [4.39, 12.18, 33.71], [3.15, 13.12, 31.44], [5.64, 11.23, 31.44], [8.09, 12.2, 31.46], [4.48, 9.41, 29.16], [1.89, 11.22, 29.23], [4.39, 12.19, 29.14], [3.07, 13.14, 27.03], [5.77, 11.13, 27.05], [8.12, 12.19, 26.94], [6.78, 13.2, 47.16], [2.38, 0.13, 47.16], [4.77, 1.15, 47.28], [3.54, 2.06, 45.01], [6.0, 0.24, 45.01], [1.06, 1.15, 45.03], [6.86, 13.11, 42.74], [2.3, 0.22, 42.74], [4.77, 1.15, 42.74], [3.53, 2.08, 40.48], [6.01, 0.22, 40.48], [1.06, 1.15, 40.48], [6.86, 13.11, 38.22], [2.3, 0.22, 38.22], [4.77, 1.15, 38.22], [3.53, 2.08, 35.97], [6.01, 0.22, 35.97], [1.06, 1.15, 35.97], [6.86, 13.11, 33.71], [2.3, 0.22, 33.71], [4.77, 1.15, 33.71], [3.53, 2.12, 31.43], [6.01, 0.22, 31.44], [1.07, 1.15, 31.4], [6.89, 13.13, 29.18], [2.31, 0.24, 29.14], [4.77, 1.18, 29.09], [3.5, 2.31, 26.92], [6.06, 0.15, 26.95], [1.1, 1.14, 26.65], [7.16, 2.17, 47.16], [4.72, 3.81, 47.16], [7.11, 4.82, 47.28], [5.89, 5.74, 45.01], [0.92, 3.92, 45.01], [3.41, 4.83, 45.03], [7.24, 2.08, 42.74], [4.65, 3.9, 42.74], [7.12, 4.83, 42.74], [5.87, 5.76, 40.48], [0.94, 3.9, 40.48], [3.41, 4.83, 40.48], [7.24, 2.08, 38.22], [4.65, 3.9, 38.22], [7.12, 4.83, 38.22], [5.87, 5.76, 35.97], [0.94, 3.9, 35.97], [3.41, 4.83, 35.97], [7.24, 2.08, 33.71], [4.65, 3.9, 33.71], [7.12, 4.83, 33.71], [5.89, 5.74, 31.45], [0.94, 3.92, 31.46], [3.41, 4.83, 31.49], [7.24, 2.14, 29.17], [4.63, 3.99, 29.18], [7.13, 4.81, 29.24], [5.88, 5.56, 26.8], [0.95, 3.97, 26.87], [3.38, 4.9, 26.97], [2.08, 5.85, 47.16], [7.07, 7.48, 47.16], [2.04, 8.5, 47.28], [8.24, 9.41, 45.01], [3.27, 7.6, 45.01], [5.75, 8.51, 45.03], [2.16, 5.76, 42.74], [7.0, 7.58, 42.74], [2.04, 8.51, 42.74], [8.22, 9.44, 40.48], [3.29, 7.58, 40.48], [5.75, 8.51, 40.48], [2.16, 5.76, 38.22], [7.0, 7.58, 38.22], [2.04, 8.51, 38.22], [8.22, 9.44, 35.97], [3.29, 7.58, 35.97], [5.75, 8.51, 35.97], [2.16, 5.76, 33.71], [7.0, 7.58, 33.71], [2.04, 8.51, 33.71], [8.22, 9.42, 31.48], [3.28, 7.57, 31.48], [5.75, 8.5, 31.41], [2.17, 5.74, 29.21], [7.01, 7.51, 29.1], [2.03, 8.5, 29.31], [8.37, 9.39, 26.95], [3.26, 7.63, 27.01], [5.78, 8.45, 26.78]], "largest_force_eV_per_A": 0.039}, "notes_on_the_results": {"warnings": ["KAgO's bare levels, and so the dipole, are those of its partly filled plane, and may be far from a real surface's. So may the line-up, where the crystals hardly bond.", "The joined cell has rearranged, moving an atom of O in KAgO by 4.1 Å, and another search could end elsewhere.", "The crystals have begun to react or mix, and the values include that. These atoms have lost at least half of their shortest bonds to their own crystal, and are bonded to the other: 4 Ag of KAgO (from O to Si) and 2 O of KAgO (from Ag to Mg)."]}, "run_times": ["structure search with the learned potential PET-MAD and D3 (216 atoms): 973 s on 16 vCPUs (AMD EPYC).", "r²SCAN+rVV10 potentials and edges of a bulk crystal in our DFT code, 2 runs (3 to 12 atoms): 5 to 13 s each on 16 vCPUs (AMD EPYC).", "HSE06 band edges of a bulk crystal in our DFT code, 2 runs (3 to 12 atoms): 7 to 20 s each on 16 vCPUs (AMD EPYC).", "r²SCAN+rVV10 relaxation of a slab in our DFT code, 3 runs (96 to 216 atoms): 94 to 584 s each on 16 vCPUs (AMD EPYC).", "r²SCAN+rVV10 single point of a slab in our DFT code, 3 runs (96 to 216 atoms): 106 to 379 s each on 16 vCPUs (AMD EPYC, Intel Xeon)."]}